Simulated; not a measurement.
{"property": "how strain changes a point defect's energies", "host": "zinc-blende GaP", "formula": "GaP", "defect": "Cd on a site of Ga paired with Zn on a site of Ga", "symbol": "Cd_Ga–Zn_Ga", "method": "Plane-wave PAW DFT, in a supercell of 256 sites with one k-point away from Γ, Gaussian smearing of 0.01 eV and no symmetry, at 0 K and without vibrations, dispersion or spin–orbit coupling. Each charge starts from its own lowest site, structure and spin, which a search of many sites, rebonded shapes and random moves had found in r²SCAN and HSE06, without strain and with an older build. HSE06 relaxed the atoms to 0.005 eV/Å without strain, and to 0.01 at each strain of the series. DD-r²SCAN and r²SCAN each moved the atoms again, without strain. Each method has its own lattice and elastic constants, and its cutoff's middle is 390 eV in HSE06, 450 eV in DD-r²SCAN and 450 eV in r²SCAN. DD-r²SCAN is a dielectric-dependent global hybrid on r²SCAN, whose 10.7% of exact exchange is the inverse of r²SCAN's optical permittivity. G₀W₀ gives only the slope of the host's gap, on r²SCAN's orbitals and lattice and among 6×6×6 k-points. Each relaxed cell was searched for lower electronic states, with an open shell's net spin held. A strained one starts from the unstrained structure and magnetic order, so another form may come lower under strain. Dipoles come from the stress less the perfect supercell's, averaged over the defect's own symmetry. Charged formation energies have Kumagai and Oba's correction, with r²SCAN's static permittivity and its slope in the strain. Their dipoles take the band edge's own slope, in place of the program's estimated offset.", "known_error": "Against measurements, and as a share of their mean size, HSE06 missed the volumes of 12 dopants in Si, Ge, GaAs and diamond by 20% on average, the pressure shifts of 16 levels in Si, Ge, GaAs and InP by 19%, and the traceless dipoles of 6 defects in Si and diamond by 26%, with every clear sign right. Most of those levels' shifts are largely the band's own. No other host was checked, and so no oxide or nitride.", "definitions": "Strain and stress are positive in tension. The conventional cell's a lies along x and its b in the plane of x and y, and tensors are listed as xx, yy, zz, yz, xz and xy. The elastic dipole is minus the formation energy's slope in the strain, with the atoms' chemical potentials fixed. The relaxation volume is that energy's slope in the pressure, where 1 Å³ is 6.24 meV/GPa. It's the crystal's change of volume at a fixed number of sites. An atom's listed neighbours are only its nearest, and may leave out bonds that are over about a tenth longer. A charged defect's values depend on where its electrons go, and have the Fermi level tied to the valence band's top unless they name the conduction band. Where a strain splits either edge, dipoles and slopes take its mean, while the series takes the highest valence state and the lowest conduction one. Under biaxial strain the crystal is a film on the named plane with a free face, and under uniaxial stress a bar along the named direction with free sides, both by linear elasticity. Slopes are for the printed orientation under each equivalent plane or direction. The series takes at each sign the one that lowers the energy most, as if the defect could turn. Each charge is oriented and turned by itself, so the difference of two charges' printed slopes needn't be a level's.", "notes": ["At the charge -2: In the search this pair lay above its separated parts at every Fermi level, so it isn't bound, and would last only while they can't move."], "host_crystal": {"space_group": "F-43m", "a_b_c_Å": {"HSE06": [5.465, 5.465, 5.465], "DD-r²SCAN": [5.444, 5.444, 5.444], "r²SCAN": [5.452, 5.452, 5.452]}, "volume_per_atom_Å3": {"HSE06": 20.4, "DD-r²SCAN": 20.17, "r²SCAN": 20.26}, "bulk_modulus_GPa": {"HSE06": 88, "DD-r²SCAN": 91, "r²SCAN": 88}, "elastic_constants_in_HSE06_GPa": {"C11": 142, "C12": 61, "C44": 72}, "band_gap_eV": {"HSE06": 2.27, "DD-r²SCAN": 2.35, "r²SCAN": 1.85}, "gap_under_pressure_meV_per_GPa": {"HSE06": -20.1, "DD-r²SCAN": -17.8, "r²SCAN": -19.1, "G₀W₀": -13.3}, "dipole_to_add_per_unit_charge_for_the_conduction_band_in_HSE06_eV": [-1.8, -1.8, -1.8, 0.0, 0.0, 0.0]}, "states": [{"charge": 0, "net_spin_μB": 0, "structure_in_HSE06": {"point_group_within_0.04_Å": "m", "in_words": "One Zn has 4 P at 2.34 to 2.43 Å, and lies on a site of Ga, which in the perfect crystal has 4 neighbours at a mean 2.37 Å. One Cd has 4 P at 2.48 to 2.58 Å, and lies on a site of Ga, which in the perfect crystal has 4 neighbours at a mean 2.37 Å.", "nearest_atoms_Å": ["Zn 1.34 -1.34 -0.02", "Cd -1.34 1.34 0.02", "P 2.73 0.02 -1.32", "P -0.02 -2.73 -1.32", "P 0.11 -0.11 1.57", "P 2.71 -2.71 1.45", "P 0.10 2.79 -1.38", "P -2.79 -0.10 -1.38", "P -2.77 2.77 1.53"]}, "Bader_charges_and_volumes_in_HSE06": "Zn +0.66 e and 14.5 Å³; Cd +0.58 e and 20.7 Å³; the perfect host's Ga +0.97 e and 14.6 Å³; the perfect host's P -0.97 e and 26.2 Å³", "elastic_dipole_eV": {"HSE06": [3.0, 3.0, 7.6, 1.9, -1.9, 6.7], "DD-r²SCAN": [3.0, 3.0, 7.4, 2.0, -2.0, 6.8], "r²SCAN": [2.8, 2.8, 6.9, 1.8, -1.8, 6.7]}, "relaxation_volume_Å3": {"HSE06": 8.3, "DD-r²SCAN": 7.8, "r²SCAN": 7.5}, "slopes_of_the_formation_energy": {"meV_per_%_of_biaxial_strain": {"(0 0 1)": {"HSE06": 4, "DD-r²SCAN": 4, "r²SCAN": 4}, "(0 1 0), (1 0 0)": {"HSE06": -80, "DD-r²SCAN": -78, "r²SCAN": -73}}, "meV_per_%_of_strain_under_uniaxial_stress": {"[1 1 0]": {"HSE06": -67, "DD-r²SCAN": -68, "r²SCAN": -66}, "[1 -1 0]": {"HSE06": 71, "DD-r²SCAN": 72, "r²SCAN": 70}, "[1 0 -1], [0 1 1]": {"HSE06": -58, "DD-r²SCAN": -59, "r²SCAN": -54}, "[0 1 -1], [1 0 1]": {"HSE06": -20, "DD-r²SCAN": -18, "r²SCAN": -18}}}}, {"charge": -1, "net_spin_μB": 1, "structure_in_HSE06": {"point_group_within_0.04_Å": "m", "in_words": "One Cd has 4 P at 2.49 to 2.58 Å, and lies on a site of Ga, which in the perfect crystal has 4 neighbours at a mean 2.37 Å. One Zn has 4 P at 2.35 to 2.40 Å, and lies on a site of Ga, which in the perfect crystal has 4 neighbours at a mean 2.37 Å. The largest moments, in μB, are 0.30 on P and 0.10 on P.", "nearest_atoms_Å": ["Cd -1.36 -0.01 -1.36", "Zn 1.36 0.01 1.36", "P 2.73 1.33 -0.02", "P -0.02 1.33 2.73", "P 0.10 -1.55 0.10", "P 2.71 -1.44 2.71", "P -2.80 1.39 0.10", "P 0.10 1.39 -2.80", "P -2.78 -1.52 -2.78"]}, "Bader_charges_and_volumes_in_HSE06": "Cd +0.59 e and 20.6 Å³; Zn +0.67 e and 14.4 Å³", "elastic_dipole_eV": {"HSE06": [3.8, 6.6, 3.8, 0.9, -3.6, 0.9], "DD-r²SCAN": [3.7, 6.5, 3.7, 1.0, -3.6, 1.0], "r²SCAN": [3.4, 5.9, 3.4, 0.9, -3.5, 0.9]}, "relaxation_volume_Å3": {"HSE06": 8.7, "DD-r²SCAN": 8.2, "r²SCAN": 7.7}, "relaxation_volume_with_the_Fermi_level_at_the_conduction_band_Å3": {"HSE06": 11.9, "DD-r²SCAN": 11.1, "r²SCAN": 10.7}, "slopes_of_the_formation_energy": {"meV_per_%_of_biaxial_strain": {"(0 0 1), (1 0 0)": {"HSE06": -72, "DD-r²SCAN": -70, "r²SCAN": -64}, "(0 1 0)": {"HSE06": -19, "DD-r²SCAN": -19, "r²SCAN": -17}}, "meV_per_%_of_strain_under_uniaxial_stress": {"[1 1 0], [0 1 1]": {"HSE06": -44, "DD-r²SCAN": -45, "r²SCAN": -41}, "[1 -1 0], [0 1 -1]": {"HSE06": -26, "DD-r²SCAN": -24, "r²SCAN": -22}, "[1 0 -1]": {"HSE06": -46, "DD-r²SCAN": -46, "r²SCAN": -44}, "[1 0 1]": {"HSE06": 27, "DD-r²SCAN": 28, "r²SCAN": 27}}}}, {"charge": -2, "net_spin_μB": 0, "structure_in_HSE06": {"point_group_within_0.04_Å": "m", "in_words": "One Zn has 4 P at 2.33 to 2.37 Å, and lies on a site of Ga, which in the perfect crystal has 4 neighbours at a mean 2.37 Å. One Cd has 4 P at 2.48 to 2.51 Å, and lies on a site of Ga, which in the perfect crystal has 4 neighbours at a mean 2.37 Å.", "nearest_atoms_Å": ["Cd -0.01 1.37 1.37", "Zn 0.01 -1.37 -1.37", "P -1.43 -0.07 -0.07", "P -1.35 -2.74 -2.74", "P 1.39 0.02 -2.71", "P 1.39 -2.71 0.02", "P -1.42 2.83 2.83", "P 1.46 -0.06 2.82", "P 1.46 2.82 -0.06"]}, "Bader_charges_and_volumes_in_HSE06": "Zn +0.68 e and 14.2 Å³; Cd +0.59 e and 20.3 Å³", "elastic_dipole_eV": {"HSE06": [5.3, 4.9, 4.9, -0.1, 0.0, 0.0], "DD-r²SCAN": [5.3, 4.9, 4.9, -0.1, 0.0, 0.0], "r²SCAN": [4.8, 4.4, 4.4, 0.0, 0.0, 0.0]}, "relaxation_volume_Å3": {"HSE06": 9.1, "DD-r²SCAN": 8.9, "r²SCAN": 8.3}, "relaxation_volume_with_the_Fermi_level_at_the_conduction_band_Å3": {"HSE06": 15.6, "DD-r²SCAN": 14.6, "r²SCAN": 14.4}, "slopes_of_the_formation_energy": {"meV_per_%_of_biaxial_strain": {"(0 0 1), (0 1 0)": {"HSE06": -60, "DD-r²SCAN": -60, "r²SCAN": -54}, "(1 0 0)": {"HSE06": -52, "DD-r²SCAN": -52, "r²SCAN": -47}}, "meV_per_%_of_strain_under_uniaxial_stress": {"[1 1 0], [1 -1 0], [1 0 -1], [1 0 1]": {"HSE06": -29, "DD-r²SCAN": -29, "r²SCAN": -27}, "[0 1 1]": {"HSE06": -25, "DD-r²SCAN": -25, "r²SCAN": -23}, "[0 1 -1]": {"HSE06": -26, "DD-r²SCAN": -26, "r²SCAN": -24}}}}], "levels": [{"transition": "(0/-1)", "above_the_valence_band_eV": {"HSE06": 0.06, "DD-r²SCAN": 0.14, "r²SCAN": 0.05}, "growth_of_its_distance_from_the_valence_band_meV_per_GPa": {"HSE06": 2, "DD-r²SCAN": 3, "r²SCAN": 1}, "growth_of_its_distance_from_the_conduction_band_meV_per_GPa": {"HSE06": -22, "DD-r²SCAN": -20, "r²SCAN": -20}}, {"transition": "(-1/-2)", "above_the_valence_band_eV": {"HSE06": 0.51, "DD-r²SCAN": 0.56, "r²SCAN": 0.39}, "growth_of_its_distance_from_the_valence_band_meV_per_GPa": {"HSE06": 3, "DD-r²SCAN": 4, "r²SCAN": 4}, "growth_of_its_distance_from_the_conduction_band_meV_per_GPa": {"HSE06": -23, "DD-r²SCAN": -22, "r²SCAN": -23}}], "agreement_of_the_methods": "Each of the defect's volumes and slopes has 3 methods. Of the 23 that aren't close to zero, they agree on every sign, and their range is a median 9% of the largest size. They agree on the order of the charges' volumes.", "series_in_HSE06": {"hydrostatic_pressure": {"volume_change_%": [-1.5, 0.0, 1.5], "pressure_GPa": [1.36, 0.0, -1.27], "band_gap_eV": [2.246, 2.271, 2.295], "charge_0": {"change_in_formation_energy_meV": [68, 0, -69], "mean_distance_from_Zn_to_its_4_nearest_P_Å": [2.355, 2.369, 2.383], "mean_distance_from_Cd_to_its_4_nearest_P_Å": [2.505, 2.519, 2.532]}, "charge_-1": {"change_in_formation_energy_meV": [72, 0, -72], "mean_distance_from_Cd_to_its_4_nearest_P_Å": [2.504, 2.518, 2.531], "mean_distance_from_Zn_to_its_4_nearest_P_Å": [2.354, 2.367, 2.381]}, "charge_-2": {"change_in_formation_energy_meV": [77, 0, -77], "mean_distance_from_Zn_to_its_4_nearest_P_Å": [2.347, 2.361, 2.375], "mean_distance_from_Cd_to_its_4_nearest_P_Å": [2.489, 2.501, 2.514]}, "(0/-1)_above_the_valence_band_eV": [0.066, 0.062, 0.058], "(-1/-2)_above_the_valence_band_eV": [0.51, 0.506, 0.501]}, "biaxial_strain_on_(0 0 1)_unless_another_is_named": {"strain_%": [-2.0, -1.0, 0.0, 1.0, 2.0], "stress_GPa": [-3.21, -1.55, 0.0, 1.46, 2.82], "volume_change_per_unit_strain": 1.14, "band_gap_eV": [2.046, 2.16, 2.271, 2.114, 1.959], "rise_of_the_valence_top_beyond_its_mean_slope_meV": [81, 38, 0, 71, 139], "what_spin–orbit_coupling_would_add_to_that_rise_meV": [0, 0, 0, -18, -24], "charge_0": {"plane": ["(0 0 1)", "(0 0 1)", null, "(0 1 0)", "(0 1 0)"], "change_in_formation_energy_meV": [-68, -21, 0, -107, -243], "mean_distance_from_Zn_to_its_4_nearest_P_Å": [2.353, 2.362, 2.369, 2.381, 2.392], "mean_distance_from_Cd_to_its_4_nearest_P_Å": [2.498, 2.507, 2.519, 2.526, 2.534]}, "charge_-1": {"plane": ["(0 1 0)", "(0 1 0)", null, "(0 0 1)", "(0 0 1)"], "change_in_formation_energy_meV": [-72, -27, 0, -151, -309], "mean_distance_from_Cd_to_its_4_nearest_P_Å": [2.497, 2.506, 2.518, 2.527, 2.536], "mean_distance_from_Zn_to_its_4_nearest_P_Å": [2.352, 2.36, 2.367, 2.38, 2.392]}, "charge_-2": {"plane": ["(1 0 0)", "(1 0 0)", null, "(0 0 1)", "(0 0 1)"], "change_in_formation_energy_meV": [-68, -27, 0, -205, -407], "mean_distance_from_Zn_to_its_4_nearest_P_Å": [2.343, 2.352, 2.361, 2.372, 2.384], "mean_distance_from_Cd_to_its_4_nearest_P_Å": [2.484, 2.492, 2.501, 2.511, 2.522]}, "(0/-1)_above_the_valence_band_eV": [0.057, 0.056, 0.062, 0.018, -0.004], "notes": ["At +2%, (0/-1) lies in the valence band, so the charge 0 isn't stable in the gap there, though the supercell holds it."], "(-1/-2)_above_the_valence_band_eV": [0.51, 0.506, 0.506, 0.451, 0.407]}, "uniaxial_stress_along_[1 1 0]_unless_another_is_named": {"strain_%": [-1.0, 0.0, 1.0], "stress_GPa": [-1.5, 0.0, 1.44], "volume_change_per_unit_strain": 0.56, "band_gap_eV": [2.175, 2.271, 2.183], "rise_of_the_valence_top_beyond_its_mean_slope_meV": [60, 0, 34], "what_spin–orbit_coupling_would_add_to_that_rise_meV": [-17, 0, -6], "charge_0": {"direction": ["[1 -1 0]", null, "[1 1 0]"], "change_in_formation_energy_meV": [-86, 0, -67], "mean_distance_from_Zn_to_its_4_nearest_P_Å": [2.367, 2.369, 2.374], "mean_distance_from_Cd_to_its_4_nearest_P_Å": [2.512, 2.519, 2.524]}, "charge_-1": {"direction": ["[1 0 1]", null, "[1 0 -1]"], "change_in_formation_energy_meV": [-94, 0, -81], "mean_distance_from_Cd_to_its_4_nearest_P_Å": [2.511, 2.518, 2.523], "mean_distance_from_Zn_to_its_4_nearest_P_Å": [2.365, 2.367, 2.373]}, "charge_-2": {"direction": ["[0 1 1]", null, "[1 1 0]"], "change_in_formation_energy_meV": [-97, 0, -99], "mean_distance_from_Zn_to_its_4_nearest_P_Å": [2.357, 2.361, 2.367], "mean_distance_from_Cd_to_its_4_nearest_P_Å": [2.497, 2.501, 2.506]}, "(0/-1)_above_the_valence_band_eV": [0.054, 0.062, 0.047], "(-1/-2)_above_the_valence_band_eV": [0.503, 0.506, 0.487]}}, "run_times": ["HSE06 relaxation and search for lower states of the perfect supercell, in the DFT code (256 atoms): 56 s on one H200.", "HSE06 relaxation and search for lower states, in the DFT code, 3 runs (256 atoms): 59 to 91 s each on one H100.", "HSE06 relaxations and searches for lower states under strain of the perfect supercell, in the DFT code, 8 runs (256 atoms): 92 to 179 s each on one H200.", "HSE06 relaxations and searches for lower states under strain of the perfect supercell, in the DFT code (256 atoms): 179 s on one H100.", "HSE06 relaxations and searches for lower states under strain, in the DFT code, 3 runs (256 atoms): 432 to 652 s each on one H100.", "DD-r²SCAN relaxation and search for lower states of the perfect supercell, in the DFT code (256 atoms): 72 s on one H100.", "DD-r²SCAN relaxation and search for lower states, in the DFT code, 3 runs (256 atoms): 79 to 147 s each on one H100.", "r²SCAN relaxation and search for lower states of the perfect supercell, in the DFT code (256 atoms): 176 s on 32 vCPUs (AMD EPYC).", "r²SCAN relaxation and search for lower states, in the DFT code, 3 runs (256 atoms): 251 to 483 s each on 32 vCPUs (AMD EPYC 9755)."]}